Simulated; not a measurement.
{"series": "Adsorption of substituted benzenes on Si(100)-(2×1), with one H on each dimer atom", "what_changes": "the substituent", "about": "These values are gathered from the members' own records, and the series may have further members that aren't given here. A pair of members is compared in the methods that have both. The methods disagree on it if two put it in opposite orders, each by more than any stated margin, and it's otherwise too close to tell if one is within that margin. Signs are counted likewise. A percentage is null where the mean size is within the margin. Agreement between methods doesn't show that they're right.", "quantities": [{"quantity": "adsorption energy, in eV", "methods_and_checks": ["Plane-wave PAW DFT, with one adsorbate in a periodic slab's cell. A learned potential proposed the poses, r²SCAN+rVV10 relaxed the best, and the other functionals took its lowest structure, which they relaxed again on metals and left as it was elsewhere, so another form may be lower in them. Each value is for the lowest structure found in which the adsorbate stays whole, counted from the clean slab and the free adsorbate, and is negative for binding. A member that reacted in every start, or in effect in its lowest structure, is missing. Reactions weren't searched for and no barrier was calculated, so a member with no remark on a lower product may be only metastable too. Members can also differ in their cell, as each one's coverage shows, and unlike surfaces in their slab's thickness and in how fully they're ended."], "members": [{"member": "C6H6", "note": "0.8 per nm²; no bond to the surface; its class is unchecked against measurements", "r²SCAN+rVV10": -0.27, "rev-vdW-DF2": -0.27, "RPBE-D3": -0.29, "HSE06-D3": -0.36, "ωB97M-V": -0.34}, {"member": "aniline", "note": "0.8 per nm²; no bond to the surface; its class is unchecked against measurements", "r²SCAN+rVV10": -0.38, "rev-vdW-DF2": -0.37, "RPBE-D3": -0.37, "HSE06-D3": -0.45, "ωB97M-V": -0.46}, {"member": "phenol", "note": "0.8 per nm²; no bond to the surface; its class is unchecked against measurements", "r²SCAN+rVV10": -0.34, "rev-vdW-DF2": -0.35, "RPBE-D3": -0.36, "HSE06-D3": -0.45, "ωB97M-V": -0.41}, {"member": "PhSH", "note": "0.8 per nm²; no bond to the surface; its class is unchecked against measurements", "r²SCAN+rVV10": -0.39, "rev-vdW-DF2": -0.4, "RPBE-D3": -0.4, "HSE06-D3": -0.54, "ωB97M-V": -0.5}, {"member": "benzaldehyde", "note": "0.8 per nm²; no bond to the surface; the search also met a lower product of a reaction, at -1.74 eV in r²SCAN+rVV10; its class is unchecked against measurements", "r²SCAN+rVV10": -0.42, "rev-vdW-DF2": -0.39, "RPBE-D3": -0.34, "HSE06-D3": -0.48, "ωB97M-V": -0.52}], "agreement": {"margin": 0.05, "all methods": {"on_each_member's_sign": {"agree": 5, "disagree": 0}, "on_each_pair's_order": {"agree": 3, "disagree": 0, "too_close_to_tell": 7}}, "rev-vdW-DF2 against r²SCAN+rVV10": {"on_each_member's_sign": {"agree": 5, "disagree": 0}, "on_each_pair's_order": {"agree": 4, "disagree": 0, "too_close_to_tell": 6}, "mean_difference": 0.004, "mean_absolute_difference_as_percent_of_the_mean_size": 3.3, "mean_absolute_difference_in_changes_between_members_as_percent_of_their_mean_size": 28.6}, "RPBE-D3 against r²SCAN+rVV10": {"on_each_member's_sign": {"agree": 5, "disagree": 0}, "on_each_pair's_order": {"agree": 3, "disagree": 0, "too_close_to_tell": 7}, "mean_difference": 0.008, "mean_absolute_difference_as_percent_of_the_mean_size": 7.8, "mean_absolute_difference_in_changes_between_members_as_percent_of_their_mean_size": 65.7}, "HSE06-D3 against r²SCAN+rVV10": {"on_each_member's_sign": {"agree": 5, "disagree": 0}, "on_each_pair's_order": {"agree": 4, "disagree": 0, "too_close_to_tell": 6}, "mean_difference": -0.096, "mean_absolute_difference_as_percent_of_the_mean_size": 26.7, "mean_absolute_difference_in_changes_between_members_as_percent_of_their_mean_size": 62.9}, "ωB97M-V against r²SCAN+rVV10": {"on_each_member's_sign": {"agree": 5, "disagree": 0}, "on_each_pair's_order": {"agree": 5, "disagree": 0, "too_close_to_tell": 5}, "mean_difference": -0.086, "mean_absolute_difference_as_percent_of_the_mean_size": 23.9, "mean_absolute_difference_in_changes_between_members_as_percent_of_their_mean_size": 31.4}}}]}